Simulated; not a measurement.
{"formula": "Y6RuTe5", "space_group": "C2/m", "property": "magnetic ground state among collinear orders", "method": {"name": "r²SCAN+rVV10", "program": "dft", "known_error": "On metals with no moment on V to Ni or in an f shell in our tests, it told rightly whether a magnet has a net moment or is an antiferromagnet in 4 of 7, gave moments to 7 of 18 that have no magnetic order, and made weak magnets' moments several times too large. Its competing phases and elements may have used any of our builds. Put on one zero, their energies agreed within 0.13 meV per atom in nine of ten, but about one magnetic run in fifty ended in another state."}, "notes": ["The moments are spins alone, and a site's is that within a sphere whose radius is about 0.4 of its atom's shortest bond.", "A label such as Y1 counts that element's sites, in the structure's order.", "The values with spin–orbit coupling rest on a further run, with no atom moved and the spins started along c. All the others leave it out."], "caution": "Some of these results are doubtful; see the notes after them.", "values": {"magnetic_order": "antiferromagnetic", "kind_of_order_is_decided_in_this_method": false, "net_moment_μB_per_formula_unit": 0.0, "site_moments_μB": {"Y1": [0.1, -0.1], "Y2": [0.09, -0.09], "Ru": [0.18, -0.18]}, "with_spin_orbit": {"sizes_of_spin_moments_μB": {"Ru": 0.18}}, "without_it_on_the_same_k_points": {"sizes_of_spin_moments_μB": {"Ru": 0.18}}, "list_of_orders": [{"order": "the ground state's order (spins opposed in none of the Ru–Ru pairs at 7.51 Å and half at 7.54 Å)", "energy_meV_per_magnetic_atom": -1.4}, {"order": "spins opposed in all of the Ru–Ru pairs at 7.51 Å and all at 7.54 Å", "energy_meV_per_magnetic_atom": -0.9}, {"order": "parallel spins on Ru with Y1 and Y2 opposed", "energy_meV_per_magnetic_atom": 0}, {"order": "spins opposed in all of the Ru–Ru pairs at 7.51 Å and none at 7.54 Å", "energy_meV_per_magnetic_atom": 0.1}]}, "structure": {"cell": {"a": 7.566, "b": 13.062, "c": 7.506, "beta": 109.6}, "sites": [["Y", "4i", 0.2144, 0, 0.7707], ["Y", "8j", 0.2182, 0.1465, 0.2204], ["Ru", "2a", 0, 0, 0], ["Te", "2d", 0, 0.5, 0.5], ["Te", "4g", 0, 0.3358, 0], ["Te", "4h", 0, 0.1789, 0.5]], "relaxed_in": "r²SCAN+rVV10", "starting_structure": "a guess, made by putting other elements into another crystal's structure, and relaxing or resizing it with learned potentials"}, "ground_state": {"method": "r²SCAN+rVV10", "program": "dft", "energy_above_hull_meV_per_atom": 0}, "notes_on_the_results": {"notes": ["By their coarse meshes of k-points, the list's energies can be several meV off.", "The magnetic order is undecided, since the lowest states are too close to rank with confidence. One of them has a net moment of 2.0 μB per formula unit, and the values are for another. Spins are opposed in all of the Ru–Y2 pairs at 2.70 Å and in all of the Ru–Y1 pairs at 2.73 Å. The pairs that Te bridges at over 140° are Y–Te–Y at 6.21 Å (169 to 180°) and 6.85 Å (180°), all opposed; and Y–Te–Y at 6.49 Å (172°), all parallel. DFT often gives a metal weak moments that the real one lacks, so this one's may not be real.", "This is the lowest state found from seven collinear starts. The list's distances and energies, per magnetic atom, are from rougher runs with fewer k-points, on the structure relaxed from parallel spins. With the two compared states relaxed and with the full k-points, this state lies 2.8 meV per magnetic atom below the state whose large Ru spins are parallel. The list leaves out further states, from +1.0 up. The atoms that count as magnetic here are 2/3 of the Y and all of the Ru.", "In its magnetic order, a distortion strains the crystal by up to 0.3%, which is averaged out in the structure that is given."]}}